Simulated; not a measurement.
{"series": "Slip in fcc Rh", "what_changes": "the fault or slip", "about": "These values are gathered from the members' own records, and the series may have further members that aren't given here. A pair of members is compared in the methods that have both. The methods disagree on it if two put it in opposite orders, each by more than any stated margin, and it's otherwise too close to tell if one is within that margin. Signs are counted likewise. A percentage is null where the mean size is within the margin. Agreement between methods doesn't show that they're right.", "quantities": [{"quantity": "the highest energy on the straight path, in mJ/m²", "methods_and_checks": ["r²SCAN relaxed a member in the DFT code, with plane waves and PAW, and any other functional is a single point on that structure, scaled to its own volume but for HSE06 and TASK. The energy of slip hasn't been checked against measurements."], "members": [{"member": "slip by 1/2[1 -1 0] on (1 1 0)", "r2SCAN": 1107.0, "PBEsol": 1228.0, "RPBE": 1004.0, "LDA": 1274.0}, {"member": "slip by 1/2[1 -1 0] on (1 1 1)", "r2SCAN": 968.0, "PBEsol": 1055.0, "RPBE": 868.0, "LDA": 1097.0}, {"member": "slip by 1/2[1 1 0] on (0 0 1)", "r2SCAN": 1065.0, "PBEsol": 1198.0, "RPBE": 973.0, "LDA": 1229.0}, {"member": "slip by 1/6[1 1 -2] on (1 1 1)", "r2SCAN": 496.0, "PBEsol": 526.0, "RPBE": 436.0, "LDA": 551.0}, {"member": "slip by 1/6[1 1 -2] on (1 1 1), beside an intrinsic fault, as in twinning", "r2SCAN": 648.0, "PBEsol": 669.0, "RPBE": 559.0, "LDA": 701.0}], "agreement": {"margin": 5.0, "all methods": {"on_each_member's_sign": {"agree": 5, "disagree": 0}, "on_each_pair's_order": {"agree": 10, "disagree": 0}}, "PBEsol against r2SCAN": {"on_each_member's_sign": {"agree": 5, "disagree": 0}, "on_each_pair's_order": {"agree": 10, "disagree": 0}, "mean_difference": 78.4, "mean_absolute_difference_as_percent_of_the_mean_size": 9.2, "mean_absolute_difference_in_changes_between_members_as_percent_of_their_mean_size": 19.2}, "RPBE against r2SCAN": {"on_each_member's_sign": {"agree": 5, "disagree": 0}, "on_each_pair's_order": {"agree": 10, "disagree": 0}, "mean_difference": -88.8, "mean_absolute_difference_as_percent_of_the_mean_size": 10.4, "mean_absolute_difference_in_changes_between_members_as_percent_of_their_mean_size": 5.9}, "LDA against r2SCAN": {"on_each_member's_sign": {"agree": 5, "disagree": 0}, "on_each_pair's_order": {"agree": 10, "disagree": 0}, "mean_difference": 114.0, "mean_absolute_difference_as_percent_of_the_mean_size": 13.3, "mean_absolute_difference_in_changes_between_members_as_percent_of_their_mean_size": 20.6}}}]}